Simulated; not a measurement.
{"solid": "Hf7P4", "about": "A crystal that was calculated as a possible film or rival in conductors' atomic layer deposition. It may be unstable, or no solid at these temperatures. It was relaxed from a database's structure, with no shaking. No other forms were searched, so this needn't be the lowest or the usual one.", "method": "Plane-wave PAW DFT, with no Hubbard U or spin–orbit coupling. rev-vdW-DF2 made the structures, and the other functionals are single points on those. Each energy had a search for lower electronic states, and is extrapolated to no smearing. optB88-vdW is close kin to rev-vdW-DF2, so their agreement shows little, and RPBE has no dispersion, which leaves layered and molecular crystals strained or unbound. Every functional's thermal terms come from rev-vdW-DF2's harmonic phonons (by phonopy), at a fixed volume, with no electronic, magnetic or configurational entropy. Melting, sublimation and other changes of phase are ignored.", "lab_check": "This sort of solid hasn't been checked against measurements here.", "formation_in_eV_an_atom": {"from": "solid Hf and black phosphorus", "static_energy": {"rev-vdW-DF2": -1.092, "r²SCAN+rVV10": -1.19, "optB88-vdW": -1.058, "RPBE": -1.044}, "agreement_on_that": "The methods agree on the sign, and range over 0.15 eV an atom, or 13% of their mean.", "enthalpy_at_298_K": {"rev-vdW-DF2": -1.091, "r²SCAN+rVV10": -1.19, "optB88-vdW": -1.057, "RPBE": -1.044}, "free_energy_at_200_°C": {"rev-vdW-DF2": -1.069, "r²SCAN+rVV10": -1.168, "optB88-vdW": -1.035, "RPBE": -1.021}, "free_energy_at_300_°C": {"rev-vdW-DF2": -1.065, "r²SCAN+rVV10": -1.163, "optB88-vdW": -1.03, "RPBE": -1.017}, "free_energy_at_400_°C": {"rev-vdW-DF2": -1.06, "r²SCAN+rVV10": -1.158, "optB88-vdW": -1.025, "RPBE": -1.012}}, "in_rev-vdW-DF2": {"space_group": "C2/m (12)", "volume_in_Å³_an_atom": 17.79, "shortest_distances_in_Å": {"Hf–Hf": 3.007, "Hf–P": 2.557}, "structure": {"cell": {"a_Å": 3.522, "b_Å": 8.046, "c_Å": 14.626, "alpha": 104.161, "beta": 90.0, "gamma": 102.641}, "fractional_positions": "Hf 0.6612 0.3223 0.9705; Hf 0.3388 0.6777 0.0295; Hf 0.9967 0.9933 0.3311; Hf 0.0033 0.0067 0.6689; Hf 0.8234 0.6468 0.4587; Hf 0.1766 0.3532 0.5413; Hf 0.2054 0.4108 0.7975; Hf 0.7946 0.5892 0.2025; Hf 0.1969 0.3938 0.3112; Hf 0.8031 0.6062 0.6888; Hf 0.4306 0.8612 0.8311; Hf 0.5694 0.1388 0.1689; Hf 0.5000 0.0000 0.5000; Hf 0.0000 0.0000 0.0000; P 0.0629 0.1258 0.8522; P 0.9371 0.8742 0.1478; P 0.3705 0.7410 0.3389; P 0.6295 0.2590 0.6611; P 0.3752 0.7505 0.6005; P 0.6248 0.2495 0.3995; P 0.1769 0.3539 0.1112; P 0.8231 0.6461 0.8888"}, "phonons": {"atoms_in_the_supercell": 66, "highest_in_cm⁻¹_with_no_LO–TO_splitting": 385, "zero_point_energy_in_eV_an_atom": 0.035, "entropy_at_298_K_in_J/K_a_mole_of_formula_units": 352.9}}, "moments_in_μB": {"r²SCAN+rVV10": {"largest_on_an_atom": 0.1, "net_a_formula_unit": 0.43}}, "doubts": ["Only collinear magnetic orders that fit this cell were searched."], "run_times": ["rev-vdW-DF2 relaxation of a crystal (22 atoms): 77 s on 16 vCPUs (Intel Xeon).", "rev-vdW-DF2 single point, with a search for lower electronic states (22 atoms): 93 s on 16 vCPUs (AMD EPYC).", "r²SCAN+rVV10 single point, with a search for lower electronic states (22 atoms): 792 s on 16 vCPUs (Intel Xeon).", "optB88-vdW single point, with a search for lower electronic states (22 atoms): 119 s on 16 vCPUs (AMD EPYC).", "RPBE single point, with a search for lower electronic states (22 atoms): 316 s on 16 vCPUs (Intel Xeon).", "rev-vdW-DF2 forces for phonopy's finite displacements, in the DFT code (66 atoms): 2,708 s on 16 vCPUs (Intel Xeon)."]}